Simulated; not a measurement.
{"material": "P6/mmm YSi₂(10-10) on Pnma CaZrO₃(010)", "family": "metals on semiconductors and insulators", "design": {"substrate": "CaZrO3", "film": "YSi2 P6/mmm", "fit": 1}, "method": "One abrupt interface between two stoichiometric slabs in vacuum, at 0 K, with the film strained to the substrate. Indices are on the axes of each space group's standard setting. Each crystal was relaxed beforehand in r²SCAN+rVV10 in VASP. The learned potential PET-MAD ranked its faces and endings, and with D3 chose the arrangement, and but for magnetic metals and some other magnets set the film's thinning and inner displacements and each slab's far face, which DFT holds as they are. r²SCAN+rVV10 in our DFT code (PAW, 480 eV, dipole correction) relaxed up to 6 Å on each side of the interface, and the same atoms of each slab alone, for up to three pairs of endings. The values are those of the pair with the highest work of separation less the cost of its two cuts, which is the potential's less what the bare slabs gain in DFT. Band edges are those of the unstrained bulk crystals in HSE06, plus any spin–orbit shift from r²SCAN in VASP, lined up by the atoms' potentials in each slab's middle, and followed to the interface along any field there.", "check_against_measurements": {"summary": "The barriers were compared with published measurements on 249 pairs, whatever face was measured and with a pair's two barriers related by its measured gap, and were 0.45 eV off for electrons and 0.53 for holes (root mean square), with the largest misses on wide gaps. Their differences between two substrates under one metal beat predicting none, though for electrons only narrowly without the gaps of over 5 eV, but those between two metals on one substrate didn't: they were 0.44 eV off against 0.38, though 70% of those measured at 0.2 eV or more had the right sign. The works were compared with those of 62 pairs, mostly from liquid drops on ceramics or glass and then raised by 28% (the median by which the solid metals' calculated surface energies exceed their liquids' measured surface tensions), and were 0.76 J/m² too high on average, most of all on nitrides, SiC and diamond, and their differences were worse than predicting none (1.04 against 0.54 J/m²). The dipole is unchecked. Where two metals' barriers were calculated to differ by 0.65 eV or more, the measured difference was typically a third of that, so a ranking of metals is the calculation's, and may not hold in real contacts. The 25 electron barriers that were calculated at 0.6 eV or less, with 1.5 eV or more for holes, were 0.5 eV too low on average. About a fifth of the library was added after this comparison: most of its magnets, ordered alloys and semimetals, every crystal of over 24 atoms, and those with Pr, Nd or a noble gas. Eleven electron barriers with those metals, seven of them Cr's, were then 0.77 eV off, or 0.43 without Cr on BN, which was 2.2 eV too low. Three more were stopped unfinished.", "properties": {"electron barrier": {"bar": "missed, with an error in a change of substrate of 0.63 eV, against a bar of 0.40 and 1.31 for predicting no change", "least_change_taken_as_resolved": "0.65 eV"}, "hole barrier": {"bar": "missed, with an error in a change of substrate of 0.80 eV, against a bar of 0.40 and 1.71 for predicting no change", "least_change_taken_as_resolved": "0.8 eV"}}, "failed": {"a barrier's change between two metals on one substrate": "an error of 0.44 eV, against a bar of 0.40 and 0.38 for predicting no change", "work of separation": "an error in a change of 1.04 J/m², against a bar of 0.45 and 0.54 for predicting no change"}}, "known_limit": "Against measurements of liquid metals on crystals with a gap, this method's works of separation did worse than predicting no change. They are those of ideal, clean faces, and can be many times the measured ones, above all on diamond, SiC and nitrides.", "warnings": ["Nothing tests how far the two crystals would react in time, or whether this interface could be grown. Other faces, endings or oxygen contents can give very different values."], "substrate": {"formula": "CaZrO3", "space_group": "Pnma", "lattice_lengths_A": [5.766, 7.999, 5.572], "face": "(010)", "cells_in_the_ending": 1, "outer_planes_before_relaxing": "O₂, Zr₂ at 0.5 Å, O₂ at 0.9 Å, Ca₂O₂ at 2.5 Å", "on_the_relaxed_bare_face": "each element's outermost atom lies at a depth of 0.0 Å for O, 0.4 Å for Zr and 2.2 Å for Ca", "hse06_gap_eV": 5.63, "r2scan_rvv10_gap_without_spin_orbit_coupling_eV": 4.57, "spin_orbit_coupling_included": true, "bare_ionisation_energy_eV": 7.04, "bare_electron_affinity_eV": 1.41}, "film": {"formula": "YSi2", "space_group": "P6/mmm", "lattice_lengths_A": [4.067, 4.067, 3.975], "face": "(10-10)", "cells_in_the_ending": 1, "outer_planes_before_relaxing": "Si, Y at 1.2 Å, Si at 2.3 Å", "on_the_relaxed_bare_face": "each element's outermost atom lies at a depth of 0.0 Å for Si and 1.1 Å for Y", "note": "The lattice lengths are the unstrained crystal's, and the bare levels the strained film's.", "bare_work_function_eV": 4.57}, "fit": "2 cells of YSi₂(10-10) on 1 of CaZrO₃(010), with [1-21-3] along [001], in 32.1 Å² and 74 atoms; the film is strained by +1.7% and −2.4% in the plane and +1.0% along its normal", "values": {"electron_barrier_eV": 1.95, "hole_barrier_eV": 3.69, "work_of_separation_J_per_m2": 1.19, "shortest_distance_across_A": 1.76, "interface_dipole_eV": 1.22}, "standard_errors": {}, "definitions": {"electron_barrier_eV": "The substrate's conduction edge less the Fermi level.", "hole_barrier_eV": "The Fermi level less the substrate's valence edge.", "work_of_separation_J_per_m2": "The energy to part the interface into two relaxed slabs, with the film still strained.", "shortest_distance_across_A": "The shortest distance between an atom of the substrate and one of the film.", "interface_dipole_eV": "How far joining raises the film's levels against the substrate's, from where a common vacuum level puts them."}, "search": ["the learned potential PET-MAD, with D3's dispersion, relaxed 32 placings of 2 pairs of endings, and has a work of separation of 1.30 J/m² for this one", "CaZrO₃ ends, before relaxing and in one cell of its face, in O₂, Zr₂ at 0.5 Å, O₂ at 0.9 Å, Ca₂O₂ at 2.5 Å", "YSi₂ ends, before relaxing and in one cell of its face, in Si, Y at 1.2 Å, Si at 2.3 Å"], "other_endings": ["in the same DFT with CaZrO₃ ending in Ca₂O₂, O₂ at 1.5 Å, Zr₂ at 2.0 Å, O₂ at 2.5 Å, which ranks 0.32 J/m² behind: electron barrier 0.70 eV, hole barrier 4.93 eV, dipole +3.65 eV and work of separation 0.89 J/m², with a bare ionisation energy of 5.85 eV for CaZrO₃ and Si–O nearest across (its joined cell's furthest atom, of Si, moved 0.28 Å)"], "bonding": "shortest distance across 1.76 Å (Si–O, the film's atom first); contacts within 1.17 times their covalent radii and 0.7 Å of both atoms' shortest: Si–O 3.1 per nm² at 1.76 Å, Y–O 3.1 per nm² at 2.36 Å, Si–Zr 6.2 per nm² at 2.94–3.00 Å", "structure": {"cell_A": [[5.572, 0.0, 0.0], [0.0, 5.766, 0.0], [0.0, 0.0, 46.08]], "symbols": "Ca Ca O O O O Zr Zr O O Ca Ca O O O O Zr Zr O O Ca Ca O O O O Zr Zr O O Ca Ca O O O O Zr Zr O O Ca Ca O O O O Zr Zr O O Si Y Si Si Y Si Si Y Si Si Y Si Si Y Si Si Y Si Si Y Si Si Y Si", "substrate_atoms": 50, "positions_from_the_learned_potential_A": [[2.93, 0.35, 6.75], [5.43, 3.23, 6.75], [3.32, 2.58, 6.57], [5.04, 5.46, 6.57], [1.05, 1.76, 8.09], [1.74, 4.64, 8.09], [0.02, 0.01, 8.51], [2.77, 2.89, 8.51], [4.54, 3.95, 8.93], [3.82, 1.06, 8.93], [2.84, 5.46, 10.56], [5.51, 2.58, 10.56], [2.19, 3.13, 10.55], [0.6, 0.25, 10.55], [3.88, 1.15, 12.08], [4.48, 4.03, 12.08], [2.79, 2.88, 12.54], [0.0, 0.0, 12.54], [1.69, 4.61, 12.99], [1.1, 1.73, 12.99], [2.71, 0.3, 14.54], [0.08, 3.18, 14.54], [3.38, 2.64, 14.54], [4.97, 5.53, 14.54], [1.1, 1.73, 16.08], [1.69, 4.61, 16.08], [0.0, 0.0, 16.54], [2.79, 2.88, 16.54], [4.48, 4.03, 16.99], [3.88, 1.15, 16.99], [2.86, 5.46, 18.53], [5.5, 2.58, 18.53], [2.19, 3.12, 18.53], [0.6, 0.24, 18.53], [3.9, 1.15, 20.09], [4.49, 4.02, 20.08], [2.78, 2.88, 20.52], [0.01, 5.74, 20.53], [1.72, 4.63, 20.94], [1.11, 1.72, 21.0], [2.73, 0.31, 22.54], [0.06, 3.11, 22.53], [3.37, 2.68, 22.54], [4.97, 5.49, 22.53], [1.18, 1.6, 24.06], [1.57, 4.47, 23.81], [0.05, 5.71, 24.49], [2.74, 2.96, 24.5], [4.38, 4.06, 25.01], [3.87, 1.13, 24.71], [2.78, 2.84, 39.51], [2.79, 5.72, 38.41], [0.01, 5.72, 37.23], [1.39, 4.27, 36.01], [1.39, 1.39, 34.8], [1.39, 4.27, 33.69], [2.79, 2.83, 32.49], [2.78, 5.72, 31.37], [5.53, 5.69, 30.15], [1.43, 4.28, 29.01], [1.33, 1.4, 27.79], [1.48, 4.33, 26.74], [5.57, 5.72, 39.51], [0.0, 2.84, 38.41], [2.79, 2.84, 37.23], [4.18, 1.39, 36.01], [4.18, 4.27, 34.8], [4.18, 1.39, 33.69], [5.57, 5.71, 32.49], [0.01, 2.82, 31.36], [2.83, 2.82, 30.16], [4.14, 1.34, 28.92], [4.27, 4.12, 27.37], [4.02, 1.22, 26.49]], "relaxed_positions_A": [[2.93, 0.35, 6.75], [5.43, 3.23, 6.75], [3.32, 2.58, 6.57], [5.04, 5.46, 6.57], [1.05, 1.76, 8.09], [1.74, 4.64, 8.09], [0.02, 0.01, 8.51], [2.77, 2.89, 8.51], [4.54, 3.95, 8.93], [3.82, 1.06, 8.93], [2.84, 5.46, 10.56], [5.51, 2.58, 10.56], [2.19, 3.13, 10.55], [0.6, 0.25, 10.55], [3.88, 1.15, 12.08], [4.48, 4.03, 12.08], [2.79, 2.88, 12.54], [0.0, 0.0, 12.54], [1.69, 4.61, 12.99], [1.1, 1.73, 12.99], [2.71, 0.3, 14.54], [0.08, 3.18, 14.54], [3.38, 2.64, 14.54], [4.97, 5.53, 14.54], [1.1, 1.73, 16.08], [1.69, 4.61, 16.08], [0.0, 0.0, 16.54], [2.79, 2.88, 16.54], [4.48, 4.03, 16.99], [3.88, 1.15, 16.99], [2.86, 5.46, 18.53], [5.5, 2.58, 18.53], [2.19, 3.12, 18.53], [0.6, 0.24, 18.53], [3.9, 1.16, 20.09], [4.5, 4.02, 20.08], [2.79, 2.89, 20.52], [0.02, 5.74, 20.53], [1.74, 4.65, 20.91], [1.11, 1.73, 21.0], [2.74, 0.32, 22.53], [0.06, 3.09, 22.53], [3.37, 2.7, 22.54], [4.97, 5.49, 22.54], [1.19, 1.6, 24.1], [1.56, 4.47, 23.77], [0.06, 5.69, 24.5], [2.74, 2.98, 24.49], [4.36, 4.1, 25.05], [3.89, 1.15, 24.7], [2.78, 2.84, 39.48], [2.78, 5.72, 38.39], [0.0, 5.72, 37.2], [1.39, 4.27, 35.98], [1.39, 1.39, 34.77], [1.39, 4.27, 33.66], [2.78, 2.83, 32.46], [2.78, 5.72, 31.37], [5.53, 5.71, 30.14], [1.41, 4.26, 29.02], [1.33, 1.4, 27.83], [1.48, 4.34, 26.77], [5.57, 5.72, 39.48], [-0.0, 2.84, 38.39], [2.79, 2.84, 37.2], [4.17, 1.39, 35.98], [4.17, 4.27, 34.77], [4.17, 1.39, 33.66], [5.57, 5.72, 32.46], [0.01, 2.83, 31.37], [2.85, 2.83, 30.13], [4.11, 1.3, 28.9], [4.26, 4.14, 27.41], [4.05, 1.26, 26.45]], "largest_force_eV_per_A": 0.041}, "run_times": ["structure search with the learned potential PET-MAD and D3 (74 atoms): 112 s on 16 vCPUs (Intel Xeon).", "r²SCAN+rVV10 potentials and edges of a bulk crystal in our DFT code (20 atoms): 6 s on 16 vCPUs (AMD EPYC).", "HSE06 band edges of a bulk crystal in our DFT code (20 atoms): 22 s on 60 vCPUs (AMD EPYC).", "r²SCAN+rVV10 relaxation of a slab in our DFT code, 5 runs (24 to 74 atoms): 38 to 245 s each on 16 vCPUs (AMD EPYC, Intel Xeon).", "r²SCAN+rVV10 single point of a slab in our DFT code, 5 runs (24 to 74 atoms): 14 to 121 s each on 16 vCPUs (AMD EPYC, Intel Xeon)."]}